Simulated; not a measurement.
{"property": "nucleation of a metal on a surface: a small cluster, flat against heaped", "metal": "Rh", "atoms": 4, "substrate": "bare α-Al₂O₃(0001)", "series": ["Rh clusters on bare α-Al₂O₃(0001), by the number of atoms", "Clusters of 4 atoms on bare α-Al₂O₃(0001), by the metal", "Clusters of 4 Rh atoms, by the substrate"], "slab": "The slab was cut from the bulk crystal, with 4 Al–O₃–Al layers, of which the lowest is held. Its back is bare and relaxed. Its cell has 140 atoms.", "method": "Plane-wave PAW DFT, with a dipole correction, a 2×2 k-mesh and 0.03 eV of Gaussian smearing, from which the energies are extrapolated to none. r²SCAN+rVV10 (cutoff 570 eV) chose the structures. PBEsol (510 eV) and rev-vdW-DF2 (510 eV) relaxed those again wherever they give a value, with no wider search. All are on r²SCAN+rVV10's lattice. HSE06+D3(BJ) (510 eV) gives single points on r²SCAN+rVV10's structures. In the DFT code each final energy had a search for lower electronic states with collinear spins, which doesn't try every magnetic order. There is no spin–orbit, zero-point or thermal term, and no vibrations were calculated. The free atom is in each method's lowest state, which needn't be the real atom's.", "search": "The learned potentials PET-MAD-S v1.6.0 and PET-OMat-S v1.0.0 (with D3) and a third one relaxed 450 random, grown and altered starts, and any that split or came within 4.3 Å of its periodic image was dropped. r²SCAN+rVV10 at 450 eV on a 1×1 k-mesh shifted off Γ began to relax 22 of their low structures, and went on with 5, of which 3 had the full settings. A potential also chose some of the relaxations' steps, but every structure here ends on DFT's own forces (at most 0.06 eV/Å, or 0.08 in the other relaxed methods).", "definitions": "A cluster is heaped if an atom sits on top of others, or stands over 1.2 Å above one and clearly further from the slab, so an upright one counts. Any other is called flat, and can be tilted, puckered or even three-dimensional. Either may be a saddle. One under which a bond of the slab has parted counts apart, as reacted. Reactions, alloying and defects weren't searched for. But for their difference, the energies are of the lower of flat and heaped, and a positive binding is a gain.", "known_errors": "This method missed our own marks against measurements. In r²SCAN+rVV10, dimers' binding on metals had a median error of 47% (0.09 eV; always guessing the measured median gives 34%), too strong in 6 of 14, with the right sign in 10 of 11 changes over 0.1 eV. Lone atoms' binding, nearly all on metals, had a median error of 26% (0.53 eV; always guessing the measured median gives 15%), too strong in 21 of 26, with the right sign in 48 of 62 changes over 0.1 eV. Whether the flat cluster of six is the lower gave the observed wetting in 50 of 59 pairs, and wrongly said 'wets' in 9 and 'does not wet' in 0, while guessing that metals alone are wetted gets 50. No nitride, silica or passivated face was among these. A search of twice the effort from another seed, on 25 random pairs of this sort, ended over 0.1 eV lower for 8 of 129 structures and as much higher for 1 (by at most 1.2 eV, or 11% of that one's binding against free atoms). It found 6 forms that the first hadn't, and missed 3. With a denser mesh (and a metal one layer thicker) or a wider sheet, the binding per atom of 12 clusters of four against free atoms moved by at most 0.09 eV (2%). Heaped less flat moved by at most 0.11 eV (10% of its mean size), but for one case whose new search missed the lowest heap, by 2.0 eV.", "note": "Its flat form's atoms differ in height by 1.4 Å, so that form isn't a level layer.", "energies_eV": {"heaped less flat, for the whole cluster (positive if flat is lower)": {"r²SCAN+rVV10": 0.32, "PBEsol": 0.61, "rev-vdW-DF2": 0.51, "HSE06+D3(BJ)": 0.32}, "binding per atom, against lone adatoms": {"r²SCAN+rVV10": 1.39, "PBEsol": 1.74, "rev-vdW-DF2": 1.53, "HSE06+D3(BJ)": 1.06}, "binding of the last atom, against a lone adatom": {"r²SCAN+rVV10": 2.41, "PBEsol": 3.21, "rev-vdW-DF2": 2.86}, "energy per atom over the bulk metal": {"r²SCAN+rVV10": 2.29, "PBEsol": 2.47, "rev-vdW-DF2": 2.28}, "binding per atom, against free atoms": {"r²SCAN+rVV10": 3.5, "PBEsol": 4.21, "rev-vdW-DF2": 3.83, "HSE06+D3(BJ)": 2.97}, "binding against two clusters, of 2 and 2 atoms": {"r²SCAN+rVV10": 2.78, "PBEsol": 3.74, "rev-vdW-DF2": 3.31, "HSE06+D3(BJ)": 2.05}}, "agreement_on_the_sign": {"heaped less flat, for the whole cluster (positive if flat is lower)": "all 4 methods agree", "binding per atom, against lone adatoms": "all 4 methods agree"}, "structures_in_r²SCAN+rVV10": {"surface_cell_ang": [[12.58, 0.0], [-6.29, 10.89]], "flat": {"shape": "three-dimensional", "raised_atoms": 0, "distances_between_neighbours_ang": [2.36, 2.38, 2.43, 2.45, 2.66, 3.18], "each_atom's_nearest_in_the_slab_ang": ["O 2.21, O 2.21, O 2.36", "O 2.34, O 2.34", "Al 2.45", "Al 2.46"], "heights_over_the_clean_slab's_highest_atom_but_H_ang": [1.47, 1.73, 2.86, 2.78], "largest_move_of_a_slab_atom_but_H_ang": 0.53, "bader_charge_e": -0.25, "atoms'_Hirshfeld_moments_muB": [1.2, 1.2, 0.7, 0.9], "moment_of_the_cell_muB": 4.0, "highest_filled_and_lowest_empty_level_on_the_mesh_from_the_vacuum_eV": [-4.2, -3.71], "binding_within_the_cluster_lifted_off_and_frozen_eV": 9.14, "binding_of_that_frozen_cluster_to_the_slab_eV": 4.86, "distance_to_its_periodic_image_ang": 9.7, "atoms_from_its_middle_ang": ["Rh -0.82 1.00 -0.74", "Rh 0.83 -1.06 -0.48", "Rh -1.26 -0.95 0.65", "Rh 1.25 1.01 0.57"], "nearest_slab_atoms_ang": ["O -2.09 0.29 -2.40", "O 0.47 0.83 -2.53", "O -0.29 -1.85 -2.38", "O 2.28 -1.21 -2.31", "O -1.18 2.71 -2.32", "Al -1.86 -1.35 -1.69", "Al 1.76 1.78 -1.71", "Al 0.81 -0.76 -3.31", "Al -0.95 1.26 -3.66"]}, "heaped": {"shape": "three-dimensional", "raised_atoms": 1, "distances_between_neighbours_ang": [2.44, 2.44, 2.44, 2.65, 2.66, 2.66], "each_atom's_nearest_in_the_slab_ang": ["O 2.20", "O 2.19", "O 2.20", "O 4.27"], "heights_over_the_clean_slab's_highest_atom_but_H_ang": [1.81, 1.81, 1.83, 3.72], "largest_move_of_a_slab_atom_but_H_ang": 0.35, "bader_charge_e": -0.11, "atoms'_Hirshfeld_moments_muB": [1.4, 1.4, 1.4, 1.5], "moment_of_the_cell_muB": 6.0, "highest_filled_and_lowest_empty_level_on_the_mesh_from_the_vacuum_eV": [-4.48, -3.54], "binding_within_the_cluster_lifted_off_and_frozen_eV": 9.1, "binding_of_that_frozen_cluster_to_the_slab_eV": 4.58, "distance_to_its_periodic_image_ang": 10.1, "atoms_from_its_middle_ang": ["Rh -0.49 -1.45 -0.48", "Rh 1.50 0.31 -0.48", "Rh -1.02 1.15 -0.46", "Rh 0.01 -0.01 1.42"], "nearest_slab_atoms_ang": ["O 1.50 -0.41 -2.56", "O -1.15 -1.10 -2.55", "O -0.43 1.54 -2.55", "Al 1.74 -2.03 -1.95", "O 0.47 -3.09 -2.45", "O 2.41 1.99 -2.45", "Al 0.86 2.56 -1.96", "Al -2.67 -0.49 -1.96", "O -2.97 1.13 -2.45", "O 4.04 -0.01 -2.42", "O -2.08 -3.50 -2.42", "O -2.04 3.54 -2.42", "Al -0.03 0.01 -3.45"]}}, "states_in_HSE06+D3(BJ)": {"flat": {"moment_of_the_cell_muB": 4.0, "highest_filled_and_lowest_empty_level_on_the_mesh_from_the_vacuum_eV": [-4.86, -3.15]}, "heaped": {"moment_of_the_cell_muB": 6.0, "highest_filled_and_lowest_empty_level_on_the_mesh_from_the_vacuum_eV": [-4.82, -2.97]}, "clean slab": {"band_edges_from_the_vacuum_on_a_3x3_mesh_through_Gamma_eV": [-7.36, -1.19]}, "D3's_part_of_heaped_less_flat_which_can_jump_with_coordination_eV": 0.04}, "lone_adatom": {"binding_against_the_free_atom_eV": {"r²SCAN+rVV10": 2.11, "PBEsol": 2.47, "rev-vdW-DF2": 2.3, "HSE06+D3(BJ)": 1.91}, "in_r²SCAN+rVV10": {"each_atom's_nearest_in_the_slab_ang": ["O 2.11, Al 2.38, O 2.39"], "heights_over_the_clean_slab's_highest_atom_but_H_ang": [1.67], "largest_move_of_a_slab_atom_but_H_ang": 0.41, "bader_charge_e": -0.06, "atoms'_Hirshfeld_moments_muB": [1.1], "moment_of_the_cell_muB": 1.0, "highest_filled_and_lowest_empty_level_on_the_mesh_from_the_vacuum_eV": [-4.34, -2.83]}}, "free_atom's_unpaired_electrons": {"r²SCAN+rVV10": 3.0, "PBEsol": 3.0, "rev-vdW-DF2": 3.0, "HSE06+D3(BJ)": 3.0}, "bulk_metal_cohesive_energy_eV": {"r²SCAN+rVV10": 5.79, "PBEsol": 6.67, "rev-vdW-DF2": 6.11}, "clean_slab_in_r²SCAN+rVV10": {"band_edges_from_the_vacuum_on_a_3x3_mesh_through_Gamma_eV": [-6.64, -1.28]}, "other_runs": "Those of the lone adatom, the clean slab and the other references are in this pair's record of two atoms, and each smaller cluster's in its own.", "run_times": ["relaxations with a learned potential, and not DFT, 5 runs (144 atoms): 1 to 23 s each on one shared H100.", "search for a cluster's structures on the learned potential PET-MAD-S v1.6.0 (144 atoms): 921 s on 8 vCPUs (AMD EPYC).", "search for a cluster's structures on the learned potential PET-OMat-S v1.0.0 (144 atoms): 925 s on 8 vCPUs (AMD EPYC).", "r²SCAN+rVV10 points of a first look at a cluster, in the DFT code, 10 runs (144 atoms): 314 to 447 s each on 8 vCPUs (AMD EPYC).", "r²SCAN+rVV10 points of a first look at a cluster (first steps chosen on PET-OMat-S v1.0.0, corrected to them), in the DFT code, 6 runs (144 atoms): 291 to 942 s each on 8 vCPUs (AMD EPYC, Intel Xeon).", "r²SCAN+rVV10 points of a first look at a cluster (first steps chosen on PET-MAD-S v1.6.0, corrected to them), in the DFT code, 6 runs (144 atoms): 254 to 1,403 s each on 8 vCPUs (AMD EPYC, Intel Xeon).", "r²SCAN+rVV10 points that relax a cluster (first steps chosen on PET-OMat-S v1.0.0, corrected to them), in the DFT code, 2 runs (144 atoms): 309 to 426 s each on 8 vCPUs (AMD EPYC, Intel Xeon).", "r²SCAN+rVV10 points that relax a cluster, in the DFT code, 2 runs (144 atoms): 200 to 974 s each on 8 vCPUs (Intel Xeon).", "r²SCAN+rVV10 points that relax a cluster (first steps chosen on PET-MAD-S v1.6.0, corrected to them), in the DFT code (144 atoms): 258 s on 8 vCPUs (AMD EPYC).", "r²SCAN+rVV10 points that relax a cluster, with the search for lower states, in the DFT code (144 atoms): 2,357 s on 16 vCPUs (AMD EPYC).", "r²SCAN+rVV10 points that relax a cluster, with the search for lower states (first steps chosen on PET-OMat-S v1.0.0, corrected to them), in the DFT code, 2 runs (144 atoms): 1,125 to 1,467 s each on 16 vCPUs (AMD EPYC).", "PBEsol points that relax a cluster, with the search for lower states, in the DFT code (144 atoms): 948 s on 16 vCPUs (AMD EPYC).", "rev-vdW-DF2 points that relax a cluster, with the search for lower states, in the DFT code (144 atoms): 723 s on 16 vCPUs (AMD EPYC).", "HSE06+D3(BJ) single point of a cluster on its slab, with the search for lower states, in the DFT code, 2 runs (144 atoms): 134 to 234 s each on one H200.", "r²SCAN+rVV10 single points of a cluster lifted off its slab, with the search for lower states, in the DFT code, 2 runs (4 atoms): 382 to 703 s each on 8 vCPUs (AMD EPYC).", "PBEsol points that relax a cluster, with the search for lower states (first steps chosen on PET-OMat-S v1.0.0, corrected to them), in the DFT code (144 atoms): 1,285 s on 16 vCPUs (AMD EPYC).", "rev-vdW-DF2 points that relax a cluster, with the search for lower states (first steps chosen on PET-OMat-S v1.0.0, corrected to them), in the DFT code (144 atoms): 699 s on 16 vCPUs (AMD EPYC)."]}